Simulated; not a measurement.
{"subject": "a clean grain boundary", "material": "CuAl2 (θ phase)", "boundary": "(332)[1-10] symmetric tilt boundary", "method": "Plane-wave PAW DFT in our DFT code, at 0 K, without vibrations or spin–orbit coupling. The cell is a periodic bicrystal of 120 atoms, with two equivalent boundaries about 12 Å apart. r²SCAN relaxed its atoms (to 0.01 eV/Å, from a shaken start in place of the program's test for saddles) and its third vector, with the other two held at r²SCAN's bulk lattice. The boundary's energy is the bicrystal's excess over the perfect crystal, on the same k-points in the plane. The work of separation is the energy to part one boundary into two faces in the same repeat, so it has no plastic work and no larger reconstruction. The faces are as the cut leaves them, and may keep part of the boundary. r²SCAN relaxed the faces on a coarser mesh, and their energy is on the bicrystal's. The values in PBEsol and RPBE are single points on r²SCAN's structures, scaled evenly to each method's own bulk volume. The bicrystal's mesh has 48 k-points, a Gaussian smearing of 0.15 eV is extrapolated to none, and the smooth cutoff's middle is 450 eV in r²SCAN, 450 eV in PBEsol and 450 eV in RPBE. The search for lower electronic states was on for these energies.", "search": "Potentials only proposed the structures. 592 trials, many with annealing, varied the grains' slide and the boundary's number of atoms, in repeats of up to 2 coincidence cells, at the crystal's own composition. Most ran on the learned potential NEP89, and the learned potential PET-MAD ranked the best. The first two searches, which were independent, ended on the same energy. No other form came close on the potential, and r²SCAN relaxed this one. The cut is the weakest that the potential found among 116 flat and wavy ones, with the two weakest compared in r²SCAN.", "lab_check": "Our energies of conducting compounds' boundaries have no lab check, as we found no usable measurement.", "our_tests": "These are of samples from all our crystals. Of 62 boundaries searched again, about three times as long and from other seeds, 4 fell by 3 to 5% in energy and no other by over 1%. In 30, grains 1.7 times as thick changed the energy by 1.3% on average (at most 6.5%), and the excess volume by 0.03 Å (10% of its mean). Relaxing 13 again, with no symmetry and the program's own tolerances and test for saddles, left 12 within 0.5%, while one grain of the other transformed. On six, VASP's r²SCAN was within 3% of our DFT code's in the work of separation, and in the energy within 4%, or 0.003 J/m² for a twin of 0.02.", "doubts": ["Its work of separation is an upper bound, as a larger repeat or a further search may find a weaker cut.", "Some of these results are doubtful; see the notes after them."], "geometry": {"relation": "The upper grain is the lower one turned by 180° about the boundary's normal.", "disorientation_deg": 61, "lower_grain's_directions": {"x": "[1-10]", "y": "[11-3]"}, "r²SCAN_lattice_constants_A": [6.001, 6.001, 4.8], "in_series": ["symmetric tilt about [1-10], at 119° (the tilt angle, which is 0° on (001))", "twins by 180° about the boundary's normal"]}, "boundary_energy_J_m2": {"r²SCAN": 0.221, "PBEsol": 0.216, "RPBE": 0.175}, "work_of_separation_J_m2": {"r²SCAN": 2.38, "PBEsol": 2.56, "RPBE": 1.93}, "agreement": "The methods agree on the sign of the boundary's energy, and span 21% of r²SCAN's value. The methods agree on the sign of the work of separation, and span 26% of r²SCAN's value.", "r²SCAN_form": {"about": "A bond joins unlike atoms within 3.2 Å, so any between like atoms go uncounted. An atom is disturbed if its nearest shells, of twelve or more atoms, lie, as a root mean square, over a tenth of the shortest bond from their places in either grain. A hole's radius is the distance from its middle to the nearest nucleus. Counts are for one boundary.", "excess_volume_A3_per_A2": 0.11, "repeat_in_coincidence_cells": 1, "repeat's_area_A2": 70.9, "the_boundary's_plane_is": "a mirror", "disturbed_atoms_per_nm2": 31.0, "net_bonds_missing_per_nm2": 5.6, "bonds_cut_in_separation_per_nm2": 16.9, "shortest_distances_A": {"bicrystal": {"Al–Al": 2.67, "Al–Cu": 2.51, "Cu–Cu": 2.4}, "bulk": {"Al–Al": 2.7, "Al–Cu": 2.56, "Cu–Cu": 2.4}}, "roomiest_hole's_radius_A": {"bicrystal": 2.18, "bulk": 1.85}}, "r²SCAN_sites": {"about": "The 9 most disturbed of the boundary's unlike sites, and then the bulk's.", "columns": ["element", "height_over_the_boundary_A", "in_each_repeat", "bonds", "shortest_bond_A", "mean_bond_A", "voronoi_volume_A3", "bader_charge_e"], "rows": [["Cu", 0.0, 2, 8, 2.53, 2.58, 12.7, -1.98], ["Al", 1.34, 2, 4, 2.52, 2.55, 16.1, 1.02], ["Al", 0.0, 2, 4, 2.58, 2.59, 16.4, 0.87], ["Al", 1.4, 2, 4, 2.58, 2.58, 15.8, 0.86], ["Al", 1.35, 4, 3, 2.51, 2.52, 16.0, 0.88], ["Al", 0.0, 1, 2, 2.55, 2.55, 16.9, 0.53], ["Al", 0.0, 1, 6, 2.56, 2.58, 14.9, 1.33], ["Cu", 1.26, 4, 7, 2.53, 2.57, 12.5, -1.64], ["Cu", 2.48, 4, 8, 2.52, 2.55, 12.1, -2.15], ["Cu", "bulk", null, 8, 2.56, 2.56, 12.1, -2.11], ["Al", "bulk", null, 4, 2.56, 2.56, 15.6, 1.06]]}, "r²SCAN_structure": {"about": "The relaxed bicrystal, in Cartesian Å. One boundary lies at z = 12.30, and the other at about 0.", "cell": [[8.487, 0.0, 0.0], [0.0, 8.357, 0.0], [0.0, 0.0, 24.596]], "atoms": ["Al 4.24 3.43 0.00", "Al 2.84 6.15 0.00", "Al 5.65 6.15 0.00", "Al 4.24 0.63 0.00", "Cu 6.41 2.08 0.00", "Cu 2.08 2.08 0.00", "Cu 6.37 8.31 1.26", "Cu 2.12 8.31 1.26", "Al 0.00 6.85 1.34", "Al 1.36 4.10 1.35", "Al 7.13 4.10 1.35", "Al 0.00 1.41 1.40", "Al 4.24 4.75 2.39", "Al 2.90 2.04 2.47", "Al 5.59 2.04 2.47", "Cu 2.15 6.21 2.48", "Cu 6.34 6.21 2.48", "Al 4.24 7.62 2.53", "Al 1.36 8.32 3.69", "Al 7.13 8.32 3.69", "Al 0.00 2.75 3.71", "Cu 2.14 4.15 3.74", "Cu 6.34 4.15 3.74", "Al 0.00 5.55 3.79", "Al 4.24 0.63 4.88", "Cu 6.36 2.06 4.93", "Cu 2.13 2.06 4.93", "Al 2.89 6.25 4.94", "Al 5.59 6.25 4.94", "Al 4.24 3.47 4.99", "Al 0.00 6.93 6.09", "Al 7.13 4.18 6.15", "Al 1.36 4.18 6.15", "Cu 6.38 0.00 6.15", "Cu 2.11 0.00 6.15", "Al 0.00 1.43 6.21", "Al 4.24 4.88 7.31", "Al 5.59 2.10 7.36", "Al 2.89 2.10 7.36", "Cu 6.36 6.30 7.37", "Cu 2.13 6.30 7.37", "Al 4.24 7.72 7.42", "Al 0.00 2.81 8.51", "Cu 6.34 4.21 8.56", "Cu 2.14 4.21 8.56", "Al 0.00 5.61 8.59", "Al 1.36 0.04 8.61", "Al 7.13 0.04 8.61", "Al 4.24 0.73 9.77", "Cu 6.34 2.15 9.82", "Cu 2.15 2.15 9.82", "Al 2.90 6.32 9.83", "Al 5.59 6.32 9.83", "Al 4.24 3.61 9.90", "Al 0.00 6.94 10.90", "Al 7.13 4.26 10.94", "Al 1.36 4.26 10.94", "Al 0.00 1.50 10.95", "Cu 6.37 0.05 11.03", "Cu 2.12 0.05 11.03", "Al 4.24 4.93 12.30", "Al 5.65 2.21 12.30", "Al 2.84 2.21 12.30", "Al 4.24 7.73 12.30", "Cu 2.08 6.27 12.30", "Cu 6.41 6.27 12.30", "Cu 2.12 0.05 13.56", "Cu 6.37 0.05 13.56", "Al 0.00 1.50 13.64", "Al 7.13 4.26 13.65", "Al 1.36 4.26 13.65", "Al 0.00 6.94 13.70", "Al 4.24 3.61 14.69", "Al 5.59 6.32 14.77", "Al 2.90 6.32 14.77", "Cu 6.34 2.15 14.78", "Cu 2.15 2.15 14.78", "Al 4.24 0.73 14.83", "Al 7.13 0.04 15.99", "Al 1.36 0.04 15.99", "Al 0.00 5.61 16.01", "Cu 6.34 4.21 16.04", "Cu 2.14 4.21 16.04", "Al 0.00 2.81 16.09", "Al 4.24 7.72 17.18", "Cu 2.13 6.30 17.22", "Cu 6.36 6.30 17.22", "Al 5.59 2.10 17.24", "Al 2.89 2.10 17.24", "Al 4.24 4.88 17.29", "Al 0.00 1.43 18.39", "Al 1.36 4.18 18.45", "Al 7.13 4.18 18.45", "Cu 2.11 0.00 18.45", "Cu 6.38 0.00 18.45", "Al 0.00 6.93 18.50", "Al 4.24 3.47 19.61", "Al 2.89 6.25 19.66", "Al 5.59 6.25 19.66", "Cu 2.13 2.06 19.67", "Cu 6.36 2.06 19.67", "Al 4.24 0.63 19.71", "Al 0.00 5.55 20.81", "Cu 2.14 4.15 20.86", "Cu 6.34 4.15 20.86", "Al 0.00 2.75 20.88", "Al 7.13 8.32 20.90", "Al 1.36 8.32 20.90", "Al 4.24 7.62 22.07", "Cu 2.15 6.21 22.11", "Cu 6.34 6.21 22.11", "Al 5.59 2.04 22.12", "Al 2.90 2.04 22.12", "Al 4.24 4.75 22.20", "Al 0.00 1.41 23.20", "Al 1.36 4.10 23.24", "Al 7.13 4.10 23.24", "Al 0.00 6.85 23.25", "Cu 2.12 8.31 23.33", "Cu 6.37 8.31 23.33"]}, "notes_on_the_results": {"doubts": ["These k-points put a normal stress of 0.5 GPa on the perfect crystal, so the excess volume may be a few hundredths of an Å off.", "So small an energy is sensitive to the k-points. "]}, "run_times": ["search for the boundary's low forms, on the learned potential NEP89 (in LAMMPS) and the learned potential PET-MAD, 2 runs: 578 to 615 s each on 16 vCPUs (AMD EPYC, Intel Xeon).", "r²SCAN relaxation of the bulk, in our DFT code (6 atoms): 121 s on 16 vCPUs (AMD EPYC).", "r²SCAN relaxation of one form of the boundary, with single points of it and of the perfect crystal, in our DFT code (120 atoms): 261 s on 16 vCPUs (AMD EPYC).", "r²SCAN single points of the bicrystal and the perfect crystal, in our DFT code (120 atoms): 353 s on 32 vCPUs (AMD EPYC).", "search for the weakest cut, on the learned potential PET-MAD (120 atoms): 172 s on 16 vCPUs (AMD EPYC).", "r²SCAN relaxation and single point of the cleaved cell, in our DFT code, 2 runs (120 atoms): 598 to 835 s each on 32 vCPUs (AMD EPYC).", "PBEsol relaxation of the bulk, in our DFT code (6 atoms): 106 s on 16 vCPUs (AMD EPYC).", "PBEsol single points of the bicrystal and the perfect crystal, in our DFT code (120 atoms): 259 s on 16 vCPUs (AMD EPYC).", "PBEsol single point of the cleaved cell, in our DFT code (120 atoms): 178 s on 32 vCPUs (AMD EPYC).", "RPBE relaxation of the bulk, in our DFT code (6 atoms): 94 s on 16 vCPUs (AMD EPYC).", "RPBE single points of the bicrystal and the perfect crystal, in our DFT code (120 atoms): 492 s on 16 vCPUs (Intel Xeon).", "RPBE single point of the cleaved cell, in our DFT code (120 atoms): 174 s on 32 vCPUs (AMD EPYC)."]}